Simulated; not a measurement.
{"formula": "RaP3", "space_group": "P2_1/c", "property": "electric field gradients and quadrupole couplings", "method": {"name": "r²SCAN+rVV10", "program": "dft", "known_error": "In our tests on 74 crystals, 83 quadrupole couplings of various elements lay typically 10% from the measured ones, and within 25% four times in five, though small ones can be far off."}, "notes": ["The gradients are for atoms at rest. Vzz is the tensor's principal value of largest size. A site's number counts its element's sites in the structure's order.", "We haven't compared a gradient at Ra with measurement, so the known error doesn't cover it.", "The values leave out spin–orbit coupling.", "The remaining notes are on the crystal's structure and ground state.", "Nearly all the compounds of Ra from which the hull is built are copies of like elements' compounds, so a missing competing phase is likelier than usual.", "The gap in r²SCAN+rVV10 is typically 20 to 30% too narrow, by our tests."], "structure": {"cell": {"a": 6.687, "b": 7.83, "c": 8.305, "beta": 104.88}, "sites": [["Ra", "4e", 0.1899, 0.1144, 0.3013], ["P", "4e", 0.2029, 0.7292, 0.5435], ["P", "4e", 0.3109, 0.5422, 0.1892], ["P", "4e", 0.4586, 0.6307, 0.4447]], "relaxed_in": "r²SCAN+rVV10", "starting_structure": "a guess, made by putting other elements into another crystal's structure, with its cell estimated from like compounds, by learned potentials and a fit to DFT's volumes"}, "values": {"sites": {"Ra": {"Vzz_1e21_V_per_m2": -12.0, "asymmetry": 0.4}, "P1": {"Vzz_1e21_V_per_m2": -10.8, "asymmetry": 0.72, "Vzz_axis": "at 87° to its shortest bond (to P)"}, "P2": {"Vzz_1e21_V_per_m2": -11.5, "asymmetry": 0.69, "Vzz_axis": "at 86° to its shortest bond (to P)"}, "P3": {"Vzz_1e21_V_per_m2": -8.39, "asymmetry": 0.14, "Vzz_axis": "at 61° to its shortest bond (to P)"}}}, "ground_state": {"method": "r²SCAN+rVV10", "program": "dft", "energy_above_hull_meV_per_atom": 0, "magnetic_order": "none"}, "notes_on_the_results": {"notes": ["By Löwdin's projections, P1's p orbital along the axis of Vzz holds 1.53 electrons, and the two across it 1.05 each on average; P2's p orbital along the axis of Vzz holds 1.53 electrons, and the two across it 1.04 each on average; P3's p orbital along the axis of Vzz holds 1.36 electrons, and the two across it 1.00 each on average. These counts move charge from anions to cations, so they compare only between sites with like neighbours, and to about 0.03 electron. In our tests such counts followed large changes of a gradient, but not always those of about 10%."]}, "run_times": {"this_property": ["r²SCAN+rVV10 single point with electric field gradients (16 atoms, 90 k-points): 21 s on 16 vCPUs (Intel Xeon).", "r²SCAN+rVV10 single point (16 atoms, 90 k-points): 23 s on 16 vCPUs (Intel Xeon).", "Together these used 12 vCPU-minutes."]}}